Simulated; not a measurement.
{"formula": "Rb2Mg3O4", "space_group": "C2/c", "property": "effective masses", "method": {"name": "r²SCAN without spin–orbit coupling or phonons, as the bare bands' conductivity masses, averaged over each edge's carriers at 300 K", "program": "The DFT code and BoltzTraP2 26.3.1", "known_error": "We have no test on bands as narrow as its holes', whose masses depend strongly on the functional, and whose real carriers often hop as small polarons, while in our tests the electrons' masses of 12 semiconductors were 8% off HSE06's."}, "notes": ["A carrier's mass is the harmonic mean over directions.", "The distance to the next band is the least at one k-point, among the states within 0.1 eV of the edge.", "Coordinates of k are in the reciprocal axes of the conventional cell.", "The remaining notes are on the crystal's structure and ground state.", "The gap in r²SCAN is typically 20 to 30% too narrow, by our tests."], "structure": {"cell": {"a": 15.375, "b": 6.527, "c": 5.714, "beta": 101.45}, "sites": [["Rb", "8f", 0.114, 0.1293, 0.004], ["Mg", "4e", 0, 0.488, 0.25], ["Mg", "8f", 0.1965, 0.3808, 0.5931], ["O", "8f", 0.0665, 0.348, 0.5428], ["O", "8f", 0.2409, 0.38, 0.29]], "relaxed_in": "r²SCAN", "starting_structure": "a guess, made by putting other elements into another crystal's structure, and relaxing or resizing it with learned potentials"}, "values": {"electron_mass_mₑ": 0.39, "electron_masses_by_direction_mₑ": {"at 11° from c": 0.38, "along b": 0.39, "at 11° from the normal to the bc plane": 0.4}, "electron_density_of_states_mass_mₑ": 0.38, "effective_density_of_conduction_states_at_300_K_per_cm3": 5.9e+18, "conduction_bottom_at": "Γ", "distance_to_the_next_conduction_band_eV": 1.95, "hole_mass_mₑ": 8.1, "hole_masses_by_direction_mₑ": {"along b": 4.1, "along c": 10, "normal to the bc plane": 40}, "hole_density_of_states_mass_mₑ": 14, "effective_density_of_valence_states_at_300_K_per_cm3": 1.3e+21, "valence_top_at": "near k = (0.01, 0, 0.23)", "distance_to_the_next_valence_band_eV": 0.0}, "ground_state": {"method": "r²SCAN", "program": "dft", "energy_above_hull_meV_per_atom": 31, "magnetic_order": "none"}, "run_times": {"this_property": ["r²SCAN single point with band energies, 6 runs (18 atoms, 48 k-points): from 9 s (bands at 41 k-points) to 34 s (bands at 320 k-points) on 16 vCPUs (Intel Xeon), summing to 1.9 min.", "r²SCAN single point with band energies (18 atoms, 48 k-points, bands at 1 k-point): 14 s on 4 vCPUs (Intel Xeon).", "BoltzTraP2, band interpolation and Boltzmann transport (18 atoms, 8 bands, 592 irreducible k-points): 17 s on 4 vCPUs (AMD EPYC).", "Together these used 32 vCPU-minutes."]}}